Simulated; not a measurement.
{"formula": "Fr2TlScBr6", "space_group": "Fm-3m", "property": "Bader charges", "method": {"name": "r²SCAN+rVV10, with Bader's analysis of the density", "program": "our DFT code", "known_error": "In our tests on over 100 crystals, our DFT code's and VASP's mean charges of an element differed by 0.01 e in the median, and by about 0.3 e at most, in perchlorates, where our DFT code's match a calculation with all the electrons."}, "notes": ["A Bader charge is not an oxidation state: in a salt it's usually smaller, and in an alloy it also counts how the atoms share the space.", "Our own script averages the atoms' charges, and gives any maximum of the density on a bond between two like atoms of a non-metal or metalloid to those atoms.", "The values leave out spin–orbit coupling.", "The remaining notes are on the crystal's structure and ground state.", "Nearly all the compounds of Fr from which the hull is built are copies of like elements' compounds, so a missing competing phase is likelier than usual.", "The gap of a halide in r²SCAN+rVV10 is typically 25 to 35% too narrow, by our tests."], "structure": {"cell": {"a": 11.506}, "sites": [["Fr", "8c", 0.25, 0.25, 0.25], ["Tl", "4a", 0, 0, 0], ["Sc", "4b", 0.5, 0.5, 0.5], ["Br", "24e", 0.2709, 0, 0]], "relaxed_in": "r²SCAN+rVV10", "starting_structure": "a guess, made by putting other elements into another crystal's structure, with its cell estimated from like compounds, by learned potentials and a fit to DFT's volumes"}, "values": {"mean_charges_e": {"Fr": 0.89, "Tl": 0.68, "Sc": 1.92, "Br": -0.73}, "mean_basin_volumes_Å3": {"Fr": 47.3, "Tl": 29.0, "Sc": 10.2, "Br": 40.8}}, "ground_state": {"method": "r²SCAN+rVV10", "program": "our DFT code", "energy_above_hull_meV_per_atom": 22, "magnetic_order": "none"}, "run_times": {"this_property": ["Our DFT code, r²SCAN+rVV10 single point with Bader charges (10 atoms, 5×5×5 k-mesh): 33 s on 4 vCPUs (Intel Xeon)."]}}